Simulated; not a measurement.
{"series": "Adsorption of the compounds MF3 on Si(111), with one CH₃ on each top Si atom", "what_changes": "the central atom M", "about": "These values are gathered from the members' own records, and the series may have further members that aren't given here. A pair of members is compared in the methods that have both. The methods disagree on it if two put it in opposite orders, each by more than any stated margin, and it's otherwise too close to tell if one is within that margin. Signs are counted likewise. A percentage is null where the mean size is within the margin. Agreement between methods doesn't show that they're right.", "quantities": [{"quantity": "adsorption energy, in eV", "methods_and_checks": ["Plane-wave PAW DFT, with one adsorbate in a periodic slab's cell. A learned potential proposed the poses, r²SCAN+rVV10 relaxed the best, and the other functionals took its lowest structure, which they relaxed again on metals and left as it was elsewhere, so another form may be lower in them. Each value is for the lowest structure found in which the adsorbate stays whole, counted from the clean slab and the free adsorbate, and is negative for binding. A member that reacted in every start, or in effect in its lowest structure, is missing. Reactions weren't searched for and no barrier was calculated, so a member with no remark on a lower product may be only metastable too. Members can also differ in their cell, as each one's coverage shows, and unlike surfaces in their slab's thickness and in how fully they're ended."], "members": [{"member": "BF3", "note": "0.9 per nm²; no bond to the surface; the search also met a lower product of a reaction, at -0.42 eV in r²SCAN+rVV10; its class is unchecked against measurements", "r²SCAN+rVV10": -0.22, "rev-vdW-DF2": -0.16, "RPBE-D3": -0.16, "HSE06-D3": -0.16, "ωB97M-V": -0.21}, {"member": "NF3", "note": "0.9 per nm²; no bond to the surface; its class is unchecked against measurements", "r²SCAN+rVV10": -0.15, "rev-vdW-DF2": -0.11, "RPBE-D3": -0.08, "HSE06-D3": -0.08, "ωB97M-V": -0.14}], "agreement": {"margin": 0.05, "all methods": {"on_each_member's_sign": {"agree": 2, "disagree": 0}, "on_each_pair's_order": {"agree": 0, "disagree": 0, "too_close_to_tell": 1}}, "rev-vdW-DF2 against r²SCAN+rVV10": {"on_each_member's_sign": {"agree": 2, "disagree": 0}, "on_each_pair's_order": {"agree": 0, "disagree": 0, "too_close_to_tell": 1}, "mean_difference": 0.05, "mean_absolute_difference_as_percent_of_the_mean_size": 27.0, "mean_absolute_difference_in_changes_between_members_as_percent_of_their_mean_size": 28.6}, "RPBE-D3 against r²SCAN+rVV10": {"on_each_member's_sign": {"agree": 2, "disagree": 0}, "on_each_pair's_order": {"agree": 1, "disagree": 0}, "mean_difference": 0.065, "mean_absolute_difference_as_percent_of_the_mean_size": 35.1, "mean_absolute_difference_in_changes_between_members_as_percent_of_their_mean_size": 14.3}, "HSE06-D3 against r²SCAN+rVV10": {"on_each_member's_sign": {"agree": 2, "disagree": 0}, "on_each_pair's_order": {"agree": 1, "disagree": 0}, "mean_difference": 0.065, "mean_absolute_difference_as_percent_of_the_mean_size": 35.1, "mean_absolute_difference_in_changes_between_members_as_percent_of_their_mean_size": 14.3}, "ωB97M-V against r²SCAN+rVV10": {"on_each_member's_sign": {"agree": 2, "disagree": 0}, "on_each_pair's_order": {"agree": 1, "disagree": 0}, "mean_difference": 0.01, "mean_absolute_difference_as_percent_of_the_mean_size": 5.4, "mean_absolute_difference_in_changes_between_members_as_percent_of_their_mean_size": 0.0}}}]}